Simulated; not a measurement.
{"film": "amorphous InGaZnO₄ of low density (5.24 g/cm³)", "defect": "one added F", "series": "Added F atoms in amorphous InGaZnO₄ of low density (5.24 g/cm³), from site to site", "method": "Plane-wave PAW DFT in our DFT code, at the one k-point (¼, ¼, ¼) and at the film's own fixed lattice. r²SCAN found the structures, with the middle of a smooth cutoff at 330 eV in the searches and then at 540 eV. HSE06, DD-PBE0 and HISS are single points at those structures, at 510 eV. DD-PBE0 has 1/ε∞ = 0.307 of exact exchange, by the film's calculated ε∞, and HISS is a double range-separated hybrid. An even number of electrons was relaxed without spin, and then tested for a lower magnetic state in r²SCAN, but not in the hybrids. \"HSE06, relaxed\" is no single point, but has each structure converged again in HSE06. At each charge DFT relaxed starting structures about the site. Where a first round of those gave a form of the wanted sort, with an even number of electrons, a learned potential proposed more. The lowest form of that sort was taken, which needn't be the lowest in the cell. Where hops were searched, it then settled, step by step, into any lower minimum that it reaches with its charge kept, either over less than 0.2 eV or, if that minimum is no hop away, by a way no higher than its lowest hop. The film wasn't annealed about it. Only the ion F⁻ was searched, between the film's atoms or in the place of an O that it pushes out. The first starts lay within about 3.5 Å of the chosen O, and were followed wherever they relaxed to. A hop moves the defect by over 1.5 Å, or changes which anions are bonded to each other. It keeps its charge all the way, and in r²SCAN has a barrier back of at least 0.15 eV. Ways on which the charge leaves for a band weren't aimed at, and don't count. A move of under 2.5 Å counts only if the ion both loses a metal and gains one. Changing places with an O was hardly searched. A hop may only cross the void that it's in, and leaving that can take several times as much, so the lowest doesn't show how mobile it is. A hop's barrier is r²SCAN's highest saddle over the start, with no zero-point energy or correction for images. Where it has several, those within 0.1 eV of that one were tested too, and some lower ones, as where its prefactor is large. Its rate adds the waiting time over any of them that lengthens the wait by a quarter or more in some method. An untested one may still be the slowest. A rate is along that one way, and counts no time in any minimum but the start. A hop's end may fall further. A single hop may be undone, so these aren't the activation energies of diffusion. Climbing-image nudged elastic bands (NEBs) ran towards the likeliest neighbouring minima. A saddle was sought at each hump, and any that converged was relaxed down both sides, until saddles, or NEBs with no hump, joined the two ends, or a few rounds had run. The lowest hops found are given, with each sort of end in turn. Rates are from harmonic transition-state theory with quantum modes and no thermal expansion, times Skodje and Truhlar's tunnelling factor for a parabolic barrier. A prefactor is one saddle's rate divided by exp(−barrier/kT), so it includes the zero-point energy, which the barrier leaves out. Every method's rate has r²SCAN's prefactor, in which any other mode within 15 cm⁻¹ of zero counts as 15. The modes are the whole cell's, at the lower cutoff. Structures and charges are r²SCAN's. A way that was still unjoined after a few rounds of NEBs was dropped, unless those put it under every joined hop, in which case more were run. In, Ga and Zn count as bonded to O, F or N within 2.65, 2.35 and 2.5 Å, and to Cl within 0.35 more. Two anions are bonded within 2.1 Å, or 2.3 with Cl. A metal's count of O leaves out an added O₂. Its bond to O is broken or made if it passes that length by 0.15 Å on both sides.", "film's_making": "The film is modelled by 8 cubic, periodic and stoichiometric cells of 168 atoms, with no surface and no hydrogen of their own. A learned potential cooled each from a melt, at 10 K/ps from 1,900 to 700 K, in a swollen box that it then released, which left it less dense, with wider voids. r²SCAN relaxed the cells to zero pressure, though a cube keeps a shear stress of about 1 GPa, and aged them: it put a vacancy (neutral, and +2) or a proton at each O, or a hydride beside each metal atom, relaxed, undid that and relaxed again, and kept any form that was over 0.04 eV lower with no O–O or metal–metal bond. A wider search can still find lower ones. A sputtered or ALD film isn't made so, and its structure may differ.", "known_errors": "At 14 sites of seven such defects in two compositions, r²SCAN's search was repeated with about twice the starts and paths. Two, of F and Cl in an O's place, found lower starts and hadn't ended. Of the others' 14 lowest barriers, eight stayed within 0.05 eV, and six fell, by 3 to 23%, so a lower hop is often missed. Converged again in cells four times as large, in r²SCAN at the lower cutoff, 13 barriers moved by 0.06 eV (root mean square; 4% of their mean), and one of them by about 20%. Another, which moves 26 atoms, didn't converge there. At the same structures, 94 r²SCAN barriers, none of them O₂'s, differed in VASP by 0.05 eV (root mean square; 4% of their mean), and the oxide ion's by 9%. Against the RPA at the same structures, 131 barriers of F, Cl, N₂ and the oxide ion differed by 8% in r²SCAN, 4% in HSE06, 5% in DD-PBE0 and 14% in HISS (root mean squares, over their mean of 1.3 eV). These defects' prefactors weren't tested, and nor was the harmonic approximation.", "lab_check": "We know of no measured barrier or rate that is surely this defect's, so these values are unchecked.", "cell": {"atoms": "In24 Ga24 Zn24 O96", "side_Å": 13.34, "film's_density_g/cm³": 5.24}, "site": "cell 8, site 117, an O that was chosen at random, apart from its cell's others", "charges": [{"charge": "−1", "start": {"it_is": "a fluoride ion", "its_anions": [{"atom": "F", "its_metals_(and_how_many_O_each_has)": "Zn at 1.96 Å (3 O), Zn at 2.01 Å (3 O)", "Bader_charge_e": -0.78}]}, "search": "42 relaxations at neighbouring places, 40 NEBs and 47 saddles, some of which may be the same", "hops": [{"hop": "F moves to another place", "its_move_Å": 1.63, "its_metals": {"kept": "Zn", "lost": "Zn", "gained": "In2"}, "saddles_on_the_way": 1, "film's_change": {"furthest_move": "F by 1.63 Å", "move_over_0.5_Å": "1 F, 6 O and 2 Zn", "bonds_broken": "2 In–O and 1 Zn–O", "bonds_made": "1 In–O, 3 Ga–O and 1 Zn–O"}, "saddle": {"its_unstable_mode_moves_most": "F", "its_anions": [{"atom": "F", "its_metals_(and_how_many_O_each_has)": "Zn at 2.04 Å (3 O), In at 2.35 Å (5 O)", "Bader_charge_e": -0.8}], "atoms_within_3.5_Å_of_the_moving_F_xyz": "F 0.00 0.00 0.00; Zn -1.25 1.56 -0.38; In -1.05 -1.40 -1.57; O -2.07 0.29 -1.71; O -1.60 -2.21 0.33; O 1.05 -0.46 -2.51; In 1.89 -1.78 -1.11; O -0.22 2.72 -1.54; O 1.43 -2.77 0.71; Zn 0.44 -1.07 3.09; In 1.21 1.72 -2.59; Ga -0.29 -3.18 1.22", "imaginary_wavenumber_cm⁻¹": 62}, "end": {"it_is": "a fluoride ion", "its_anions": [{"atom": "F", "its_metals_(and_how_many_O_each_has)": "In at 2.26 Å (5 O), Zn at 2.27 Å (3 O), In at 2.34 Å (4 O)", "Bader_charge_e": -0.81}]}, "end_over_the_start_eV": {"r²SCAN": 0.65, "HSE06": 0.68, "DD-PBE0": 0.66, "HISS": 0.69, "HSE06, relaxed": 0.66}, "barrier_eV": {"r²SCAN": 0.83, "HSE06": 0.9, "DD-PBE0": 0.93, "HISS": 1.0, "HSE06, relaxed": 0.88}, "barrier's_range_across_methods": {"eV": 0.17, "percent_of_their_mean": 19}, "repeats": [{"method": "Exact exchange with RPA correlation in our DFT code, on r²SCAN's orbitals, with a screening cutoff of 200 eV and at the same k-point and structures. The program warns of so coarse a mesh, but in one InGaZnO₄ cell a 2×2×2 one moved a level and two barriers of vacancies or H by under 0.01 eV (about 1% of a barrier).", "barrier_eV": 0.88}], "zero-point_change_eV": -0.03, "rates": {"100 °C": {"prefactor_THz": 120.0, "log10_of_the_rate_per_second": {"r²SCAN": 2.9, "HSE06": 2.0, "DD-PBE0": 1.6, "HISS": 0.6, "HSE06, relaxed": 2.2}, "range_in_decades": 2.3}, "250 °C": {"prefactor_THz": 120.0, "log10_of_the_rate_per_second": {"r²SCAN": 6.1, "HSE06": 5.4, "DD-PBE0": 5.1, "HISS": 4.4, "HSE06, relaxed": 5.6}, "range_in_decades": 1.7}, "400 °C": {"prefactor_THz": 120.0, "log10_of_the_rate_per_second": {"r²SCAN": 7.9, "HSE06": 7.4, "DD-PBE0": 7.1, "HISS": 6.6, "HSE06, relaxed": 7.5}, "range_in_decades": 1.3}}}, {"hop": "F moves to another place", "its_move_Å": 3.18, "its_metals": {"kept": "none", "lost": "Zn2", "gained": "InZn"}, "saddles_on_the_way": 2, "film's_change": {"furthest_move": "F by 3.18 Å", "move_over_0.5_Å": "1 F, 4 Zn and 4 O", "bonds_broken": "1 In–O, 1 Ga–O and 1 Zn–O", "bonds_made": "2 In–O and 1 Zn–O"}, "saddle": {"its_unstable_mode_moves_most": "F", "its_anions": [{"atom": "F", "its_metals_(and_how_many_O_each_has)": "Zn at 1.87 Å (3 O)", "Bader_charge_e": -0.79}], "atoms_within_3.5_Å_of_the_moving_F_xyz": "F 0.00 0.00 0.00; Zn -0.25 0.61 1.75; O 0.42 -1.13 2.38; O 1.30 0.98 -2.38; O 1.99 -1.87 -1.03; In 2.18 -1.75 1.18; O -1.08 -1.19 -2.64; O -1.76 1.76 2.03; Zn -1.29 -1.93 2.47; In -0.55 0.74 -3.27; In 0.24 -2.72 -2.10", "imaginary_wavenumber_cm⁻¹": 79}, "end": {"it_is": "a fluoride ion", "its_anions": [{"atom": "F", "its_metals_(and_how_many_O_each_has)": "Zn at 1.96 Å (3 O), In at 2.19 Å (5 O)", "Bader_charge_e": -0.78}]}, "end_over_the_start_eV": {"r²SCAN": 0.54, "HSE06": 0.53, "DD-PBE0": 0.48, "HISS": 0.42, "HSE06, relaxed": 0.52}, "barrier_eV": {"r²SCAN": 0.87, "HSE06": 0.89, "DD-PBE0": 0.9, "HISS": 0.91, "HSE06, relaxed": 0.9}, "barrier's_range_across_methods": {"eV": 0.05, "percent_of_their_mean": 5}, "zero-point_change_eV": -0.02, "rates": {"100 °C": {"prefactor_THz": 52.0, "log10_of_the_rate_per_second": {"r²SCAN": 2.0, "HSE06": 1.7, "DD-PBE0": 1.5, "HISS": 1.4, "HSE06, relaxed": 1.6}, "range_in_decades": 0.6}, "250 °C": {"prefactor_THz": 55.0, "log10_of_the_rate_per_second": {"r²SCAN": 5.4, "HSE06": 5.2, "DD-PBE0": 5.0, "HISS": 4.9, "HSE06, relaxed": 5.1}, "range_in_decades": 0.5}, "400 °C": {"prefactor_THz": 56.0, "log10_of_the_rate_per_second": {"r²SCAN": 7.3, "HSE06": 7.1, "DD-PBE0": 7.0, "HISS": 6.9, "HSE06, relaxed": 7.0}, "range_in_decades": 0.4}}}], "barriers_of_the_other_hops_that_were_found,_in_r²SCAN_at_the_lower_cutoff_eV": [1.03, 1.07, 1.43, 1.44, 2.2], "notes": ["While its hops were searched, it settled 0.08 eV under the first search's lowest form, in r²SCAN, and they start from there."]}], "note_on_the_runs": "A run of rough relaxations has up to four, with the time of all and the steps of the longest.", "run_times": ["rough r²SCAN relaxations of a search, in our DFT code, 12 runs (169 atoms): 190 to 2,005 s each on 4 vCPUs (AMD EPYC, Intel Xeon).", "rough r²SCAN bands, with their saddles and descents, in our DFT code, 40 runs (169 atoms): 201 to 17,149 s each on 4 vCPUs (AMD EPYC, Intel Xeon).", "r²SCAN saddle search and single point, in our DFT code, 2 runs (169 atoms): 327 to 335 s each on 8 vCPUs (AMD EPYC).", "single points in HSE06, DD-PBE0, HISS, with the search for lower states, in our DFT code, 4 runs (169 atoms): 46 to 89 s each on one H100.", "HSE06 saddle search and single point, in our DFT code, 2 runs (169 atoms): 40 to 49 s each on one H100.", "r²SCAN relaxation and single point, in our DFT code, 2 runs (169 atoms): 276 to 309 s each on 8 vCPUs (AMD EPYC, Intel Xeon).", "HSE06 relaxation and single point, in our DFT code, 2 runs (169 atoms): 29 s each on one H100.", "the whole cell's rough r²SCAN force constants, by finite differences, in our DFT code, 3 runs (169 atoms): 232 to 305 s each on one H100.", "single point with r²SCAN, then the RPA, in our DFT code, 2 runs (169 atoms): 323 to 331 s each on one H100."]}